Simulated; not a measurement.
{"reaction": "SiCl4 + SiF2 → SiCl3SiClF2", "what": "Insertion in the gas: SiF2 inserts into the Si–Cl bond.", "about": "One reaction of two uncharged molecules in the gas. The first is a precursor for atomic layer or chemical vapour deposition, a fragment of one or the product of its earlier exchanges, and the other a co-reactant, etchant, by-product or radical that it may meet. Such reactions run where doses overlap, and are only analogues of those on a surface. The reaction was listed by rule, so the same pair may react faster in another way, and its molecules may never have been made. Each is taken as a monomer, though some, such as BH3 and many of Al's, dimerise. Formulas show which atoms are joined, and no multiple bonds.", "method": {"program": "PySCF 2.15.1, in Gaussian basis sets with density fitting. Elements beyond Kr have scalar-relativistic core potentials, and lighter ones no relativity.", "search": "The learned potential OrbMol-v2 searched each molecule's shapes, conformers and spins. It sought the path from random guesses with the bonds half made, and by drawing the free molecules together, and followed each saddle down on both sides. Isomers of one complex are taken to interconvert freely.", "structures": "The lowest few forms of each molecule and the lowest path's saddles were relaxed in ωB97X-D3(BJ), in def2-TZVP with def2-SVP on C and H. So were that path's intermediates, and the reactants' complex and the deepest one where the potential binds them by over 34 kJ/mol, in one whole spin. That functional also gave the harmonic vibrations (by finite differences), the dipoles, the Mayer bond orders and the Hirshfeld charges, whose free atoms are spherical, spin-restricted Hartree–Fock ones.", "energies": "Single points on those structures in def2-TZVPD, with no counterpoise correction. ωB97M-V is the main method, and each molecule has the spin that is lowest in it. Open shells are unrestricted, and so is a singlet saddle, pair's complex or molecule with a partly filled d shell, where ωB97X-D3(BJ) finds that lower. Those states were tested for stability only in that functional, from which the others start. The d⁰ molecules of Cr, Ru and Os were tested too, unless a doubt says otherwise, but are taken as open shells only where all four functionals prefer that by 8 kJ/mol or more, since exact exchange favours it. Other singlet molecules are restricted and untested. r²SCAN has no exact exchange, and usually puts barriers too low. Spin–orbit coupling is left out, but for the levels of free O, OH and halogen atoms, which are from separate first-order PBE0 runs in our DFT code.", "CCSD(T)": "On restricted Hartree–Fock orbitals with a frozen core, in def2-TZVPP, plus MP2's change on going to def2-QZVPP. It isn't extrapolated to a complete basis. Transition metals' outer s and p shells, and the d shells of Ga to Br and In to I, are correlated in these valence bases with no counterpoise correction, which overbinds their saddles and complexes (by up to 26 kJ/mol, or 39%, in a few tests in MP2).", "thermal_terms": "Ideal gases at 1 bar, of rigid rotors with unscaled harmonic vibrations, each in one conformer. The entropy of modes under about 100 cm⁻¹ is damped by Grimme's formula. All the methods share these terms.", "rates": "Transition-state theory from the free reactants over each saddle, with Eckart's tunnelling. That is in series with their meeting, as hard spheres 5 Å across, and with the products' parting, by detailed balance with such a meeting (or for a single product, with its falling apart at kT/h). They're forward rates, in the limit of high pressure, with any complex in a steady state. An error of 10 kJ/mol changes one eightfold at 300 °C. The shared entropies' error can be tenfold too, and isn't in the spread."}, "known_errors": ["Against measurements on small molecules, ωB97M-V missed three of our five marks. Its reaction enthalpies are off by 7 kJ/mol on average (8%) in 27 cases with no transition metal, which passed, and by 20 (24%) in 14 with one, which missed. Its 16 rates of abstraction are off threefold on average, which passed. Its 12 other rates are off twentyfold, and their changes between like cases by 106%, which missed. The worst are its only two of transition metals: Ti(NMe2)4 with NH3 is ten million times too slow, for no known reason, and Fe(CO)4 with H2, which changes spin, 20,000 times too fast. Its 20 activation energies are off by 7 kJ/mol (42%), which missed. In that order CCSD(T), which lacks that Ti case, is off by 6%, 16%, elevenfold, eightfold and 21%. Four more cases have no calculated rate. Nearly all the rates are of silanes and germanes, and none is of Mo, W, Ru, Rh or Ir, nor of an exchange between centres, a silylation, an addition to an oxo or a transfer of O.", "In 47 random cases with a rate, most of them small, a separate search from other random starts gave one over ten times higher in 1 (2%), by 300,000 times, and over ten times lower in 2.", "DFT refines only the potential's lowest saddle for a stage, unless that fails. "], "molecules": {"SiCl4": {"spin": "singlet", "reacting_bonds": ["Si–Cl 2.02 Å, order 1.25"], "charges_e": ["Si +0.34"], "dipole_D": 0.01, "symmetry_number": 12}, "SiF2": {"spin": "singlet", "dipole_D": 1.09, "symmetry_number": 2}, "SiCl3SiClF2": {"spin": "singlet", "reacting_bonds": ["Si–Si 2.31 Å, order 0.90", "Si–Cl 2.02 Å, order 1.24"], "charges_e": ["Si +0.26", "Si +0.40"], "dipole_D": 0.65, "symmetry_number": 1}}, "the_parted_bond_in_the_product": "Si–Cl 3.56 Å, order 0.03", "reaction_enthalpy_at_298_K_kJ_mol": {"ωB97M-V": -116.3, "PW6B95-D3(BJ)": -132.1, "PBE0-D3(BJ)": -148.9, "r²SCAN-D4": -154.1, "CCSD(T)": -131.6, "range": "37.8 kJ/mol, 28% of their mean size", "signs": "agree"}, "of_which_zero_point_kJ_mol": 7.2, "reaction_entropy_at_298_K_J_mol_K": -148.4, "ωB97M-V_reaction_free_energy_at_1_bar_kJ_mol": {"100 °C": -60.0, "200 °C": -44.0, "300 °C": -28.0, "400 °C": -12.0}, "paths": [{"whole_spin": "singlet", "tries": 192, "path": "The lowest found. A lower one may exist.", "stages": [{"saddle_between": "the reactants' complex and the product, by descents in DFT", "imaginary_mode_cm-1": "161i", "enthalpy_over_the_free_reactants_at_298_K_kJ_mol": {"ωB97M-V": 76.8, "PW6B95-D3(BJ)": 60.5, "PBE0-D3(BJ)": 50.2, "r²SCAN-D4": 48.1, "CCSD(T)": 79.0, "range": "30.9 kJ/mol, 49% of their mean size", "signs": "agree"}, "of_which_zero_point_kJ_mol": 3.2, "entropy_at_298_K_J_mol_K": -156.7, "parting": ["Si–Cl 2.18 Å, order 0.85"], "forming": ["Si–Si 2.49 Å, order 0.68", "Si–Cl 2.44 Å, order 0.51"], "charge_on_the_first_reactants_atoms_e": -0.03, "structure_Å": "Cl 0.00 0.00 0.00; Si 2.03 0.15 0.09; Cl 3.20 -1.33 -0.69; Cl 2.87 1.30 1.75; Cl 2.35 1.64 -1.30; F 1.09 -0.58 3.54; Si 2.07 -0.93 2.34; F 3.36 -1.53 3.05"}]}], "rates": {"°C": [100, 200, 300, 400], "log10_rate_constant_cm3_per_molecule_and_s": {"ωB97M-V": [-25.4, -23.1, -21.5, -20.4], "PW6B95-D3(BJ)": [-23.2, -21.3, -20.0, -19.1], "PBE0-D3(BJ)": [-21.7, -20.1, -19.1, -18.3], "r²SCAN-D4": [-21.4, -19.9, -18.9, -18.1], "CCSD(T)": [-25.7, -23.3, -21.7, -20.5], "range": [4.3, 3.4, 2.8, 2.4]}, "ωB97M-V_log10_chance_per_collision": [-15.9, -13.6, -12.1, -11.0], "ωB97M-V_limited_at_300_°C_by": "a saddle", "ωB97M-V_tunnelling_factor_at_the_highest_saddle": [1.0, 1.0, 1.0, 1.0]}, "doubts": ["A single product has to lose its energy in collisions, so at a reactor's low pressure the rate can be far lower, or the product may fall apart in another way."], "run_times": ["search over shapes, conformers and spins, with the learned potential OrbMol-v2, 3 runs (3 to 8 atoms): 10 to 14 s each on 4 vCPUs (AMD EPYC, Intel Xeon).", "ωB97X-D3(BJ) relaxations and vibrations, and single points in four functionals, in PySCF, 2 runs (5 to 8 atoms): 105 to 294 s each on 8 vCPUs (AMD EPYC).", "ωB97X-D3(BJ) relaxations and vibrations, and single points in four functionals, in PySCF (3 atoms): 40 s on 4 vCPUs (AMD EPYC).", "search for a reaction's path, with the learned potential OrbMol-v2, 2 runs (8 atoms): 106 to 242 s each on 16 vCPUs (AMD EPYC).", "ωB97X-D3(BJ) saddle search and vibrations, and single points in four functionals, in PySCF (8 atoms): 1,243 s on 8 vCPUs (AMD EPYC).", "CCSD(T) in a triple-zeta basis, and MP2 in that and a quadruple-zeta one, in PySCF, 2 runs (8 atoms): 920 to 946 s each on 16 vCPUs (AMD EPYC, Intel Xeon).", "CCSD(T) in a triple-zeta basis, and MP2 in that and a quadruple-zeta one, in PySCF (5 atoms): 164 s on 8 vCPUs (AMD EPYC).", "CCSD(T) in a triple-zeta basis, and MP2 in that and a quadruple-zeta one, in PySCF (3 atoms): 43 s on 4 vCPUs (AMD EPYC)."]}